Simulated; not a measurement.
{"material": "amorphous As₂₈Sb₁₁Ge₆Se₄₃.₅Te₁₁.₆", "family": "chalcogenide glasses", "design": {"Ge": 6, "As": 28, "Sb": 11, "Si": 0, "Ga": 0, "chalcogens": {"Se": 79, "Te": 21}}, "nominal_atomic_percent": {"As": 28, "Sb": 11, "Ge": 6, "Se": 43.45, "Te": 11.55}, "method": "One small cell of this glass, which a learned potential quenched from the melt. r²SCAN-D3 in the DFT code relaxed the atoms without spin, in a cell whose volume the potential had set, and HSE06 was run on the result. A gap lies between a cell's highest filled and lowest empty levels at Γ. The gap without tail states leaves about four orbitals per hundred atoms out of each band. The formation energy is from the elements' crystals, with no correction. The quench is many orders of magnitude faster than any real melt's, and the glass has no hydrogen or pores, so a deposited film may be denser or lighter. This composition may crystallise or unmix when it is really melted. In tests r²SCAN-D3 lowered the potential's resting cells by 20 to 75 meV/atom, so the potential's structures are approximate.", "check_against_measurements": "None of these values has been checked against measurements.", "atoms_in_the_cell": {"As": 23, "Ge": 5, "Sb": 9, "Se": 36, "Te": 10}, "shows_crystalline_order": false, "formation_energy_ev_per_atom": -0.059, "r2scan_gap_ev": 0.885, "r2scan_gap_without_tail_states_ev": 1.491, "hse06_gap_ev": 1.226, "hse06_gap_without_tail_states_ev": 1.922, "relaxation": {"converged": true, "steps": 11, "energy_change_ev": -2.03, "largest_force_left_ev_per_angstrom": 0.057}, "structure_from_the_learned_potential": {"cubic_cell_side_angstrom": 13.738, "positions_angstrom": {"As": [[1.61, 0.549, 7.94], [13.214, 6.234, 10.644], [2.988, 9.279, 1.265], [3.064, 2.989, 4.254], [10.836, 10.822, 7.338], [2.164, 11.26, 3.75], [9.377, 3.289, 1.895], [9.633, 8.745, 10.332], [7.936, 9.391, 3.162], [13.152, 8.704, 2.946], [4.087, 4.631, 7.305], [8.816, 0.813, 1.571], [5.797, 3.715, 12.636], [6.296, 4.052, 2.63], [8.892, 7.051, 2.829], [5.492, 3.387, 10.141], [13.666, 1.064, 10.922], [8.98, 11.423, 5.774], [1.221, 11.064, 1.452], [1.728, 13.628, 4.437], [9.539, 11.126, 9.497], [4.258, 5.472, 9.633], [13.396, 2.368, 5.42]], "Ge": [[12.077, 3.683, 8.667], [6.085, 10.058, 10.273], [7.785, 0.603, 3.776], [12.047, 1.423, 0.211], [4.731, 8.385, 7.211]], "Sb": [[13.157, 9.26, 12.477], [2.594, 4.852, 13.305], [12.353, 7.092, 6.897], [9.581, 2.34, 6.66], [4.105, 11.89, 7.911], [6.762, 5.032, 7.034], [10.722, 12.575, 12.42], [5.751, 12.248, 1.449], [2.751, 11.292, 11.702]], "Se": [[10.516, 9.305, 12.522], [13.148, 6.687, 12.96], [2.241, 0.682, 10.27], [7.524, 4.448, 9.528], [6.953, 7.602, 7.313], [13.231, 0.342, 3.792], [5.332, 11.746, 11.764], [1.493, 11.862, 7.744], [0.838, 3.869, 3.942], [3.01, 1.053, 2.743], [10.408, 1.447, 12.236], [4.662, 10.351, 5.879], [2.509, 12.664, 0.216], [6.559, 2.529, 4.514], [3.944, 4.692, 2.798], [11.265, 1.473, 8.377], [0.452, 3.853, 7.667], [3.776, 2.546, 13.239], [7.329, 11.193, 8.563], [0.495, 1.786, 13.165], [10.608, 5.406, 7.907], [2.861, 8.806, 12.654], [7.405, 8.343, 11.202], [9.694, 0.043, 5.205], [11.263, 3.394, 4.988], [6.682, 0.827, 0.543], [11.78, 3.166, 1.762], [4.906, 5.958, 12.824], [10.208, 8.561, 6.99], [13.027, 12.467, 11.118], [4.052, 8.987, 9.444], [12.035, 4.098, 10.988], [6.306, 12.526, 3.988], [6.941, 6.044, 3.843], [11.867, 12.912, 1.011], [9.972, 10.544, 3.764]], "Te": [[7.828, 10.452, 0.762], [13.528, 8.982, 9.707], [1.851, 4.683, 10.495], [8.204, 6.802, 0.313], [12.06, 6.568, 4.078], [4.059, 0.829, 6.91], [2.984, 6.731, 6.247], [1.616, 7.348, 2.38], [0.186, 10.118, 5.042], [9.084, 4.326, 13.233]]}}, "structure_relaxed_by_dft": {"cubic_cell_side_angstrom": 13.738, "positions_angstrom": {"As": [[1.696, 0.714, 7.864], [13.609, 6.15, 10.615], [3.131, 9.268, 1.338], [3.073, 2.608, 4.299], [11.035, 10.899, 7.257], [2.086, 11.18, 3.707], [9.318, 3.403, 1.716], [10.126, 9.05, 10.191], [7.882, 9.521, 3.212], [13.175, 8.476, 2.827], [4.06, 4.603, 7.724], [8.783, 0.904, 1.397], [5.678, 3.684, 13.087], [6.362, 4.19, 2.777], [8.661, 7.135, 2.818], [5.567, 3.311, 10.594], [13.553, 1.008, 10.847], [9.155, 11.452, 5.708], [1.224, 10.843, 1.364], [1.626, 13.528, 4.361], [9.653, 11.412, 9.317], [4.187, 5.305, 10.128], [13.342, 2.139, 5.266]], "Ge": [[11.993, 3.93, 8.668], [6.343, 10.07, 10.239], [7.865, 0.745, 3.67], [11.934, 1.356, 0.049], [4.805, 8.387, 7.309]], "Sb": [[13.397, 9.351, 12.281], [2.266, 4.375, 13.583], [12.362, 6.961, 6.798], [9.663, 2.463, 6.63], [3.806, 11.795, 8.081], [6.739, 5.047, 7.344], [10.562, 12.506, 12.228], [5.604, 12.378, 1.558], [2.99, 11.062, 11.65]], "Se": [[10.786, 9.602, 12.542], [13.465, 6.775, 12.924], [2.129, 0.596, 10.245], [7.457, 4.641, 9.846], [7.012, 7.615, 7.196], [13.132, 0.298, 3.683], [5.544, 11.74, 11.764], [1.269, 12.087, 7.476], [0.933, 3.757, 3.998], [2.938, 0.842, 2.633], [10.414, 1.527, 12.03], [4.627, 10.4, 6.061], [2.412, 12.457, 0.046], [6.796, 2.664, 4.661], [3.942, 4.418, 2.987], [11.409, 1.632, 8.321], [0.2, 4.579, 7.608], [3.743, 2.234, 13.248], [7.398, 11.203, 8.42], [0.457, 1.566, 13.097], [10.373, 5.446, 7.684], [3.059, 8.708, 12.719], [7.837, 8.409, 10.901], [9.771, 0.112, 5.104], [11.23, 3.244, 4.757], [6.555, 0.872, 0.535], [11.716, 3.128, 1.551], [4.477, 5.772, 13.429], [10.172, 8.699, 6.999], [12.792, 12.417, 10.8], [4.333, 8.862, 9.611], [11.945, 4.41, 10.971], [6.407, 12.665, 4.018], [6.61, 6.29, 3.905], [11.778, 12.831, 0.789], [10.022, 10.568, 3.667]], "Te": [[7.525, 10.361, 0.767], [13.337, 9.117, 9.541], [1.858, 4.235, 10.753], [7.86, 7.013, 0.341], [12.154, 6.349, 3.989], [4.238, 0.694, 7.15], [3.04, 6.693, 6.566], [1.807, 7.349, 2.532], [13.705, 10.115, 4.846], [9.088, 4.631, 13.187]]}}, "run_times": ["a learned potential's quench at 0.5 K/ps in LAMMPS, 4 melts to a run, 4 runs (399 to 400 atoms): 6,671 to 8,291 s each on 4 vCPUs (AMD EPYC).", "a learned potential's quench of 6 small cells in LAMMPS (81 atoms): 256 s on 4 vCPUs (AMD EPYC).", "r²SCAN-D3 relaxation, 6 runs (81 to 83 atoms): 103 to 499 s each on 16 vCPUs (AMD EPYC).", "r²SCAN-D3 single point, 6 runs (81 to 83 atoms): 12 to 20 s each on 16 vCPUs (AMD EPYC, Intel Xeon).", "HSE06 single point, 6 runs (81 to 83 atoms): 31 to 59 s each on 16 vCPUs (AMD EPYC, Intel Xeon)."]}